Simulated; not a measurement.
{"formula": "BaY2ZnS5", "space_group": "I4/mcm", "property": "Bader charges", "method": {"name": "r²SCAN, with Bader's analysis of the density", "program": "our DFT code", "known_error": "In our tests on over 100 crystals, our DFT code's and VASP's mean charges of an element differed by 0.01 e in the median, and by about 0.3 e at most, in perchlorates, where our DFT code's match a calculation with all the electrons."}, "notes": ["Sites are numbered by element in the order of the structure's list, and are given only where an element's atoms differ by 0.05 e or more.", "A Bader charge is not an oxidation state: in a salt it's usually smaller, and in an alloy it also counts how the atoms share the space.", "Our own script averages the atoms' charges, and gives any maximum of the density on a bond between two like atoms of a non-metal or metalloid to those atoms.", "The remaining notes are on the crystal's structure and ground state.", "The gap in r²SCAN is typically 20 to 30% too narrow, by our tests."], "structure": {"cell": {"a": 7.705, "c": 13.502}, "sites": [["Ba", "4a", 0, 0, 0.25], ["Y", "8h", 0.1617, 0.6617, 0], ["Zn", "4b", 0, 0.5, 0.25], ["S", "4c", 0, 0, 0], ["S", "16l", 0.1486, 0.6486, 0.3694]], "relaxed_in": "r²SCAN", "starting_structure": "a guess, made by putting other elements into another crystal's structure, and relaxing or resizing it with learned potentials"}, "values": {"mean_charges_e": {"Ba": 1.53, "Y": 2.03, "Zn": 0.94, "S": -1.31}, "charges_of_unlike_sites_e": {"S1": -1.35, "S2": -1.29}, "mean_basin_volumes_Å3": {"Ba": 25.5, "Y": 14.4, "Zn": 12.2, "S": 26.8}}, "ground_state": {"method": "r²SCAN", "program": "our DFT code", "energy_above_hull_meV_per_atom": 83, "magnetic_order": "none"}, "run_times": {"this_property": ["Our DFT code, r²SCAN single point with Bader charges (18 atoms, 5×5×5 k-mesh): 24 s on 4 vCPUs (AMD EPYC)."]}}